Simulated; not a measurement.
{"formula": "Y11Pd4Zn9", "space_group": "Cmmm", "property": "Bader charges", "method": {"name": "r²SCAN, with Bader's analysis of the density", "program": "our DFT code", "known_error": "In our tests on over 100 crystals, our DFT code's and VASP's mean charges of an element differed by 0.01 e in the median, and by about 0.3 e at most, in perchlorates, where our DFT code's match a calculation with all the electrons."}, "notes": ["Sites are numbered by element in the order of the structure's list, and are given only where an element's atoms differ by 0.05 e or more.", "A Bader charge is not an oxidation state: in a salt it's usually smaller, and in an alloy it also counts how the atoms share the space.", "Our own script averages the atoms' charges, and gives any maximum of the density on a bond between two like atoms of a non-metal or metalloid to those atoms.", "Electrons between the atoms, as in an electride, count as an atom's unless the density has a maximum there."], "values": {"mean_charges_e": {"Y": 1.53, "Pd": -1.6, "Zn": -1.16}, "charges_of_unlike_sites_e": {"Y1": 1.49, "Y2": 1.63, "Y3": 1.44, "Y4": 1.65, "Y5": 1.49, "Zn1": -0.12, "Zn2": -1.28, "Zn3": -1.3}, "mean_basin_volumes_Å3": {"Y": 16.9, "Pd": 26.4, "Zn": 26.1}}, "structure": {"cell": {"a": 13.925, "b": 20.834, "c": 3.627}, "sites": [["Y", "2a", 0, 0, 0], ["Y", "4g", 0.2739, 0, 0], ["Y", "4i", 0, 0.1699, 0], ["Y", "4i", 0, 0.3611, 0], ["Y", "8p", 0.2423, 0.1706, 0], ["Pd", "8q", 0.147, 0.4064, 0.5], ["Zn", "2c", 0.5, 0, 0.5], ["Zn", "8q", 0.1068, 0.2627, 0.5], ["Zn", "8q", 0.1323, 0.0779, 0.5]], "relaxed_in": "r²SCAN", "starting_structure": "a guess, made by putting other elements into a known structure and scaling its cell"}, "ground_state": {"method": "r²SCAN", "program": "our DFT code", "energy_above_hull_meV_per_atom": 36, "magnetic_order": "none"}, "run_times": {"this_property": ["Our DFT code, r²SCAN single point with Bader charges (24 atoms, 168 k-points): 53 s on 16 vCPUs (Intel Xeon)."]}}